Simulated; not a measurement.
{"property": "nucleation of a metal on a surface: a small cluster, flat against heaped", "metal": "Fe", "atoms": 6, "substrate": "monolayer 1T-PtSe₂", "series": ["Fe clusters on monolayer 1T-PtSe₂, by the number of atoms", "Clusters of 6 atoms on monolayer 1T-PtSe₂, by the metal", "Clusters of 6 Fe atoms, by the substrate"], "slab": "It's one free-standing layer. Its cell has 48 atoms.", "method": "Plane-wave PAW DFT, with a dipole correction, a 2×2 k-mesh and 0.03 eV of Gaussian smearing, from which the energies are extrapolated to none. r²SCAN+rVV10 (cutoff 570 eV) chose the structures. PBEsol (420 eV) and rev-vdW-DF2 (420 eV) relaxed those again wherever they give a value, with no wider search. Each of these has its own lattice constant. HSE06+D3(BJ) (420 eV) gives single points on r²SCAN+rVV10's structures. In the DFT code each final energy had a search for lower electronic states with collinear spins, which doesn't try every magnetic order. There is no spin–orbit, zero-point or thermal term, and no vibrations were calculated. The free atom is in each method's lowest state, which needn't be the real atom's.", "search": "The learned potentials PET-MAD-S v1.6.0 and PET-OMat-S v1.0.0 (with D3) and a third one relaxed 490 random, grown and altered starts, and any that split or came within 4.3 Å of its periodic image was dropped. r²SCAN+rVV10 at 450 eV on a 1×1 k-mesh shifted off Γ began to relax 24 of their low structures, and went on with 9, of which 4 had the full settings. A potential also chose some of the relaxations' steps, but every structure here ends on DFT's own forces (at most 0.06 eV/Å, or 0.08 in the other relaxed methods).", "definitions": "A cluster is heaped if an atom sits on top of others, or stands over 1.2 Å above one and clearly further from the slab, so an upright one counts. Any other is called flat, and can be tilted, puckered or even three-dimensional. Either may be a saddle. One under which a bond of the slab has parted counts apart, as reacted. Reactions, alloying and defects weren't searched for. But for their difference, the energies are of the lower of flat and heaped, and a positive binding is a gain.", "known_errors": "This method missed our own marks against measurements. In r²SCAN+rVV10, dimers' binding on metals had a median error of 47% (0.09 eV; always guessing the measured median gives 34%), too strong in 6 of 14, with the right sign in 10 of 11 changes over 0.1 eV. Lone atoms' binding, nearly all on metals, had a median error of 26% (0.53 eV; always guessing the measured median gives 15%), too strong in 21 of 26, with the right sign in 48 of 62 changes over 0.1 eV. Whether the flat cluster of six is the lower gave the observed wetting in 50 of 59 pairs, and wrongly said 'wets' in 9 and 'does not wet' in 0, while guessing that metals alone are wetted gets 50. No nitride, silica or passivated face was among these. A search of twice the effort from another seed, on 25 random pairs of this sort, ended over 0.1 eV lower for 8 of 129 structures and as much higher for 1 (by at most 1.2 eV, or 11% of that one's binding against free atoms). It found 6 forms that the first hadn't, and missed 3. With a denser mesh (and a metal one layer thicker) or a wider sheet, the binding per atom of 12 clusters of four against free atoms moved by at most 0.09 eV (2%). Heaped less flat moved by at most 0.11 eV (10% of its mean size), but for one case whose new search missed the lowest heap, by 2.0 eV.", "doubts": ["Some of these results are doubtful; see the notes after them."], "note": "Its flat form's atoms differ in height by 1.3 Å, so that form isn't a level layer.", "energies_eV": {"heaped less flat, for the whole cluster (positive if flat is lower)": {"r²SCAN+rVV10": -0.19, "PBEsol": -0.33, "rev-vdW-DF2": -0.45, "HSE06+D3(BJ)": 0.62}, "binding per atom, against lone adatoms": {"r²SCAN+rVV10": 0.88, "PBEsol": 0.94, "rev-vdW-DF2": 0.93, "HSE06+D3(BJ)": 0.67}, "binding of the last atom, against a lone adatom": {"r²SCAN+rVV10": 1.36, "PBEsol": 1.43, "rev-vdW-DF2": 1.46}, "energy per atom over the bulk metal": {"r²SCAN+rVV10": 1.82, "PBEsol": 1.89, "rev-vdW-DF2": 1.77}, "binding per atom, against free atoms": {"r²SCAN+rVV10": 3.06, "PBEsol": 3.77, "rev-vdW-DF2": 3.26, "HSE06+D3(BJ)": 2.26}, "binding against two clusters, of 3 and 3 atoms": {"r²SCAN+rVV10": 2.3, "PBEsol": 2.28, "rev-vdW-DF2": 2.35}}, "agreement_on_the_sign": {"heaped less flat, for the whole cluster (positive if flat is lower)": "the methods disagree", "binding per atom, against lone adatoms": "all 4 methods agree"}, "changes_of_form": ["Of the flat structures that r²SCAN+rVV10 followed, 3 reacted with the surface. So the one that is given may be barely stable, or a saddle."], "reacted_over_the_lowest_intact_in_r²SCAN+rVV10_eV": -6.82, "structures_in_r²SCAN+rVV10": {"surface_cell_ang": [[14.74, 0.0], [7.37, 12.76]], "flat": {"shape": "three-dimensional", "raised_atoms": 0, "distances_between_neighbours_ang": [2.35, 2.35, 2.35, 2.38, 2.38, 2.38, 2.38, 2.38, 2.38], "each_atom's_nearest_in_the_slab_ang": ["Se 2.54", "Se 2.54", "Se 2.54", "Se 2.42, Se 2.53, Se 2.54, Pt 2.72", "Se 2.42, Se 2.53, Se 2.54, Pt 2.72", "Se 2.42, Se 2.53, Se 2.53, Pt 2.71"], "heights_over_the_clean_slab's_highest_atom_but_H_ang": [2.65, 2.63, 2.62, 1.38, 1.38, 1.34], "largest_move_of_a_slab_atom_but_H_ang": 0.27, "bader_charge_e": 1.96, "atoms'_Hirshfeld_moments_muB": [3.3, 3.3, 3.3, 3.1, 3.1, 3.1], "moment_of_the_cell_muB": 19.0, "work_function_eV": 4.15, "binding_within_the_cluster_lifted_off_and_frozen_eV": 11.83, "binding_of_that_frozen_cluster_to_the_slab_eV": 6.35, "distance_to_its_periodic_image_ang": 10.7, "atoms_from_its_middle_ang": ["Fe -1.17 -0.68 0.65", "Fe 0.01 1.36 0.63", "Fe 1.18 -0.68 0.62", "Fe 0.00 -2.32 -0.62", "Fe -2.02 1.16 -0.62", "Fe 2.00 1.16 -0.66"], "nearest_slab_atoms_ang": ["Se -3.73 2.16 -2.00", "Se 0.01 -4.31 -2.00", "Se 3.73 2.15 -2.02", "Se -0.01 2.22 -1.76", "Se -1.92 -1.11 -1.74", "Se 1.92 -1.12 -1.76", "Pt 1.86 1.07 -3.36", "Pt 0.02 -2.13 -3.34", "Pt -1.84 1.08 -3.33"]}, "heaped": {"shape": "three-dimensional", "raised_atoms": 2, "distances_between_neighbours_ang": [2.32, 2.32, 2.36, 2.36, 2.38, 2.38, 2.39, 2.39, 2.46, 2.47, 2.47, 2.7], "each_atom's_nearest_in_the_slab_ang": ["Se 3.87", "Se 2.44", "Se 2.43, Se 2.54, Se 2.56, Pt 2.77", "Se 2.43, Se 2.54, Se 2.56, Pt 2.77", "Se 2.62, Se 2.62", "Se 3.87"], "heights_over_the_clean_slab's_highest_atom_but_H_ang": [3.6, 2.5, 1.37, 1.37, 1.85, 3.6], "largest_move_of_a_slab_atom_but_H_ang": 0.16, "bader_charge_e": 1.51, "atoms'_Hirshfeld_moments_muB": [3.3, 3.0, 3.0, 3.0, 3.0, 3.3], "moment_of_the_cell_muB": 18.5, "work_function_eV": 4.01, "binding_within_the_cluster_lifted_off_and_frozen_eV": 14.05, "binding_of_that_frozen_cluster_to_the_slab_eV": 4.32, "distance_to_its_periodic_image_ang": 11.1, "atoms_from_its_middle_ang": ["Fe 0.35 1.22 1.22", "Fe 1.14 -0.66 0.12", "Fe 1.17 1.43 -1.01", "Fe -0.66 -1.73 -1.01", "Fe -1.12 0.65 -0.53", "Fe -0.88 -0.91 1.22"], "nearest_slab_atoms_ang": ["Se -2.46 -0.74 -2.31", "Se -0.59 2.50 -2.31", "Se 1.34 -0.77 -2.31", "Se -0.64 -3.90 -2.34", "Se 3.06 2.51 -2.34", "Pt 1.25 1.45 -3.78", "Pt -0.63 -1.80 -3.78"]}, "reacted": {"shape": "three-dimensional", "distances_between_neighbours_ang": [2.31, 2.31, 2.31, 2.52, 2.52, 2.61, 2.61, 2.66, 2.67, 2.98, 2.98], "each_atom's_nearest_in_the_slab_ang": ["Pt 2.43, Se 2.45, Pt 2.54, Pt 2.56", "Pt 2.43, Se 2.45, Pt 2.53, Pt 2.56", "Se 2.37, Se 2.49, Se 2.51", "Se 2.38, Pt 2.54, Pt 2.54, Se 2.64", "Se 2.37, Se 2.49, Se 2.51", "Se 2.39, Se 2.39, Pt 2.73"], "heights_over_the_clean_slab's_highest_atom_but_H_ang": [-0.16, -0.16, 1.15, -0.1, 1.15, 1.36], "slab_bonds_parted": {"Pt–Se": 8}, "largest_move_of_a_slab_atom_but_H_ang": 2.32, "bader_charge_e": 4.0, "atoms'_Hirshfeld_moments_muB": [3.1, 3.1, 3.2, 2.6, 3.2, 3.3], "moment_of_the_cell_muB": 18.0, "highest_filled_and_lowest_empty_level_on_the_mesh_from_the_vacuum_eV": [-5.17, -4.82], "distance_to_its_periodic_image_ang": 10.5, "atoms_from_its_middle_ang": ["Fe -1.88 -1.35 -0.70", "Fe 0.23 2.30 -0.70", "Fe 1.96 1.04 0.61", "Fe 0.58 -0.33 -0.64", "Fe 0.09 -2.22 0.61", "Fe -0.97 0.56 0.82"], "nearest_slab_atoms_ang": ["Se 0.33 2.33 1.74", "Se -1.85 -1.46 1.75", "Se 2.45 -1.41 0.37", "Pt 0.18 4.25 -2.15", "Pt -3.58 -2.26 -2.18", "Se 0.06 -4.36 -0.66", "Se 3.81 2.14 -0.65", "Pt 1.98 1.17 -2.14", "Pt -0.02 -2.29 -2.14", "Pt -1.64 0.95 -1.80", "Se 0.12 -0.06 -3.23", "Se -3.51 2.03 -0.53", "Se -1.69 3.07 -3.28", "Se -3.50 -0.06 -3.30"]}}, "states_in_HSE06+D3(BJ)": {"flat": {"moment_of_the_cell_muB": 18.0, "highest_filled_and_lowest_empty_level_on_the_mesh_from_the_vacuum_eV": [-4.27, -4.0]}, "heaped": {"moment_of_the_cell_muB": 19.5, "work_function_eV": 3.87}, "clean slab": {"band_edges_from_the_vacuum_on_a_3x3_mesh_through_Gamma_eV": [-6.08, -4.12]}, "D3's_part_of_heaped_less_flat_which_can_jump_with_coordination_eV": 0.69}, "lone_adatom": {"binding_against_the_free_atom_eV": {"r²SCAN+rVV10": 2.18, "PBEsol": 2.83, "rev-vdW-DF2": 2.34, "HSE06+D3(BJ)": 1.58}, "in_r²SCAN+rVV10": {"each_atom's_nearest_in_the_slab_ang": ["Se 2.42, Se 2.42, Se 2.43, Pt 2.75"], "heights_over_the_clean_slab's_highest_atom_but_H_ang": [1.27], "largest_move_of_a_slab_atom_but_H_ang": 0.15, "bader_charge_e": 0.65, "atoms'_Hirshfeld_moments_muB": [3.1], "moment_of_the_cell_muB": 3.5, "work_function_eV": 4.25}}, "free_atom's_unpaired_electrons": {"r²SCAN+rVV10": 4.0, "PBEsol": 4.0, "rev-vdW-DF2": 4.0, "HSE06+D3(BJ)": 4.0}, "bulk_metal_cohesive_energy_eV": {"r²SCAN+rVV10": 4.88, "PBEsol": 5.66, "rev-vdW-DF2": 5.03}, "clean_slab_in_r²SCAN+rVV10": {"band_edges_from_the_vacuum_on_a_3x3_mesh_through_Gamma_eV": [-5.95, -4.36]}, "other_runs": "Those of the lone adatom, the clean slab and the other references are in this pair's record of two atoms, and each smaller cluster's in its own.", "notes_on_the_results": {"doubts": ["With 2 Fe, a flat structure that was about 0.6 eV lower on the rough settings didn't keep that form as it was relaxed further. So the flat one that is left lies high, and the energies that would rest on it are left out.", "With 6 Fe a learned potential gave a lower structure that came too near its periodic image, such as an endless chain, so a larger cell may hold a lower and longer shape.", "With 1, 2, 3, 4, 5 and 6 Fe a reacted structure lies lower in r²SCAN+rVV10, so the intact ones that the energies use are only metastable.", "The program questioned the state or energy of the flat cluster in HSE06+D3(BJ) (dispersion_reference_change) and the heaped cluster in HSE06+D3(BJ) (dispersion_reference_change)."]}, "run_times": ["relaxations with a learned potential, and not DFT, 5 runs (54 atoms): 1 to 24 s each on one shared H100.", "search for a cluster's structures on the learned potential PET-MAD-S v1.6.0 (54 atoms): 400 s on 8 vCPUs (AMD EPYC).", "search for a cluster's structures on the learned potential PET-OMat-S v1.0.0 (54 atoms): 467 s on 8 vCPUs (AMD EPYC).", "r²SCAN+rVV10 points of a first look at a cluster, in the DFT code, 8 runs (54 atoms): 11 to 21 s each on one H100.", "r²SCAN+rVV10 points of a first look at a cluster (first steps chosen on PET-OMat-S v1.0.0, corrected to them), in the DFT code, 8 runs (54 atoms): 18 to 29 s each on one H100.", "r²SCAN+rVV10 points of a first look at a cluster (first steps chosen on PET-MAD-S v1.6.0, corrected to them), in the DFT code, 8 runs (54 atoms): 19 to 26 s each on one H100.", "r²SCAN+rVV10 points that relax a cluster (first steps chosen on PET-MAD-S v1.6.0, corrected to them), in the DFT code, 3 runs (54 atoms): 46 to 78 s each on one H100.", "r²SCAN+rVV10 points that relax a cluster, in the DFT code, 2 runs (54 atoms): 17 to 18 s each on one H100.", "r²SCAN+rVV10 points that relax a cluster (first steps chosen on PET-OMat-S v1.0.0, corrected to them), in the DFT code, 4 runs (54 atoms): 23 to 73 s each on one H100.", "r²SCAN+rVV10 points that relax a cluster, with the search for lower states, in the DFT code, 2 runs (54 atoms): 71 to 76 s each on one H100.", "r²SCAN+rVV10 points that relax a cluster, with the search for lower states (first steps chosen on PET-OMat-S v1.0.0, corrected to them), in the DFT code, 2 runs (54 atoms): 47 to 112 s each on one H100.", "PBEsol points that relax a cluster, with the search for lower states, in the DFT code, 2 runs (54 atoms): 33 to 37 s each on one H100.", "rev-vdW-DF2 points that relax a cluster, with the search for lower states, in the DFT code, 2 runs (54 atoms): 39 to 46 s each on one H100.", "HSE06+D3(BJ) single point of a cluster on its slab, with the search for lower states, in the DFT code, 2 runs (54 atoms): 210 to 306 s each on one H100.", "r²SCAN+rVV10 single points of a cluster lifted off its slab, with the search for lower states, in the DFT code, 2 runs (6 atoms): 23 to 27 s each on one H100."]}